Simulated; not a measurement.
{"film": "amorphous In–Zn oxide (In:Zn = 2:1)", "defect": "one H in an oxygen vacancy", "series": "Single H atoms in oxygen vacancies in amorphous In–Zn oxide (In:Zn = 2:1), from site to site", "method": "Plane-wave PAW DFT in our DFT code, at the one k-point (¼, ¼, ¼) and at the film's own fixed lattice. r²SCAN found the structures, with the middle of a smooth cutoff at 330 eV in the searches and then at 540 eV. HSE06, DD-PBE0 and HISS are single points at those structures, at 510 eV. DD-PBE0 has 1/ε∞ = 0.246 of exact exchange, by the film's calculated ε∞, and HISS is a double range-separated hybrid. An even number of electrons was relaxed without spin, and then tested for a lower magnetic state in r²SCAN, but in the hybrids only at saddles with a narrow gap. \"HSE06, relaxed\" is no single point, but has each structure converged again in HSE06. At each charge DFT relaxed starting structures about the site, and for a full shell that stayed there a learned potential proposed more. The lowest form at the site was taken, which needn't be the lowest in the cell. Where hops were searched, it then settled, step by step, into any lower minimum that it reaches with its electrons kept, either over less than 0.2 eV or, if that minimum is no hop away, by a way no higher than its lowest hop. Values are for the settled form unless they say otherwise. Only forms with the H on metal were searched, and a hydroxyl beside trapped electrons may lie lower. Further electrons count as the defect's if a metal within 4.2 Å of the H has a good share of them, so their trap may be a new bond beside it. Some starts at −1 moved metals or an O by 1 to 3 Å to make room for one, and how fast such a form arises is unknown. The learned potential followed up only the first round of those starts, and only where that gave a new or lower form. A hop moves an O or H by over 1.5 Å to another site, or changes what an H is bonded to. It keeps any trapped electrons at every minimum and saddle on its way, and in r²SCAN has a barrier back of at least 0.15 eV. Its barrier is r²SCAN's highest saddle over the start, with no zero-point energy or correction for images. Where it has several, those within 0.1 eV of that one were tested too, and some lower ones, as where its prefactor is large. Its rate adds the waiting time over any of them that lengthens the wait by a quarter or more in some method. An untested one may still be the slowest. A rate is along that one way, and counts no time in any minimum but the start. A hop's end may fall further. A single hop may be undone, so these aren't the activation energies of diffusion. Climbing-image nudged elastic bands (NEBs) ran towards the likeliest neighbouring minima. A saddle was sought at each hump, and any that converged was relaxed down both sides, until saddles, or NEBs with no hump, joined the two ends, or a few rounds had run. The lowest hops found are given, with each sort of end in turn. Rates are from harmonic transition-state theory with quantum modes and no thermal expansion, times Skodje and Truhlar's tunnelling factor for a parabolic barrier. A prefactor is one saddle's rate divided by exp(−barrier/kT), so it includes the zero-point energy, which the barrier leaves out. Every method's rate has r²SCAN's prefactor, in which any other mode within 15 cm⁻¹ of zero counts as 15. The modes are the whole cell's, at the lower cutoff. Structures and charges are r²SCAN's. In, Ga and Zn count as bonded to O within 2.65, 2.35 and 2.5 Å, and to H within 2.45, 2.2 and 2.25. A bond to O is broken or made if it passes that by 0.15 Å on both sides. Coordinates are in Å from the O, the vacant site, the H or the middle of two H.", "film's_making": "The film is modelled by 8 cubic, periodic and stoichiometric cells of 168 atoms, with no surface and no hydrogen of their own. A learned potential cooled each from a melt, at 30 K/ps from 1,900 to 700 K, at no pressure. Most compositions were cooled more slowly, but those like this one then tend to crystallise. r²SCAN relaxed the cells to zero pressure, though a cube keeps a shear stress of about 1 GPa, and aged them: it put a vacancy (neutral, and +2) or a proton at each O, or a hydride beside each metal atom, relaxed, undid that and relaxed again, and kept any form that was over 0.04 eV lower with no O–O or metal–metal bond. A wider search can still find lower ones. A sputtered or ALD film isn't made so, and its structure may differ.", "known_errors": "At 34 sites r²SCAN's search was repeated with twice the effort and another seed. Of their 50 lowest barriers, 37 stayed within 0.05 eV. The rest moved by a median of 24%, and three several-fold, mostly as the defect began in another form. At the full cutoff and with opposite finite differences, 12 hops' r²SCAN prefactors moved by 0.08 of a decade (root mean square; 20%), but the harmonic approximation itself wasn't tested. Converged again in cells eight times as large, in r²SCAN at the lower cutoff, 61 barriers moved by 0.10 eV (root mean square; 12% of their mean), and most where the defect rearranges the film widely. Nine more had saddles whose filled level lay over r²SCAN's conduction edge or within 0.3 eV of it, and at least four of those ionised. Even with their electrons kept at the defect, the nine fell by 25% on average (17% in HSE06 at those structures), and two by over 75%. At the same structures, 31 r²SCAN barriers differed in VASP by 0.05 eV (root mean square; 6%). Against the RPA at the same structures, 36 barriers of defects with H were on average 12% lower in r²SCAN, and 7 to 8% in HSE06 and DD-PBE0, while HISS's scattered by 12%. For 24 of bare vacancies, the root mean square difference was 5% in HSE06 and DD-PBE0, 10% in r²SCAN and 14% in HISS.", "lab_check": "We found no measured barrier or rate that is known to be this defect's, so these values are unchecked. Models of films' anneals and transistors' drift that were built on like calculations have missed their tests against measurements.", "cell": {"atoms": "In48 Zn24 O96", "side_Å": 12.98, "film's_density_g/cm³": 6.48}, "site": "cell 5, site 141 (In2Zn2), an O that was chosen at random, apart from its cell's others", "charges": [{"charge": "+1", "start": {"vacant_O_site_in_the_perfect_film": {"its_metals_(and_how_many_O_each_has)": "Zn at 1.89 Å (4 O), Zn at 1.98 Å (4 O), In at 2.15 Å (5 O), In at 2.18 Å (5 O)", "Bader_charge_e": -1.27, "electron's_potential_energy_over_the_mean_at_O_eV": -0.26}, "hydrogen_is": "H on metal", "hydrogen": [{"nearest_O_Å": 2.596, "its_metals": "Zn at 1.62 Å (3 O), Zn at 1.72 Å (3 O)", "Bader_charge_e": -0.43}]}, "search": "36 relaxations at neighbouring places, 22 NEBs and 28 saddles", "ionising": "It can give electrons to the conduction band, as it becomes a hydroxyl. In r²SCAN the lowest such way found has its top 1.58 eV over the start. That is only an upper bound, and has no rate, since the band lies well over its true edge at this k-point.", "hops": [{"hop": "from H on metal to a hydroxyl", "saddles_on_the_way": 1, "H_moves_Å": [2.87], "film's_change": {"furthest_move": "O by 1.06 Å", "move_over_0.5_Å": "1 O", "bonds_made": "1 In–O"}, "saddle": {"its_unstable_mode_moves_most": "H", "hydrogen": [{"nearest_O_Å": 1.524, "its_metals": "Zn at 1.74 Å (3 O), Zn at 1.84 Å (3 O)", "Bader_charge_e": -0.02}], "atoms_within_3.5_Å_of_the_moving_H_xyz": "H 0.00 0.00 0.00; O 0.06 0.19 -1.51; Zn -1.23 0.50 1.13; Zn 0.80 -0.94 1.36; O 2.47 -0.04 0.76; O -2.12 1.47 -0.35; In 2.16 0.38 -1.43; O -2.14 -1.31 0.82; Zn -2.58 -1.26 -1.06; O 0.46 -2.94 0.84; In -1.48 1.49 -2.45", "imaginary_wavenumber_cm⁻¹": 1109}, "end": {"hydrogen_is": "a hydroxyl", "hydrogen": [{"nearest_O_Å": 0.969, "next_O_Å": 2.1, "between_those_O_Å": 2.68, "nearest_O's_metals": "In at 2.15 Å (6 O), In at 2.24 Å (5 O), In at 2.46 Å (6 O)", "Bader_charge_e": 0.56}], "trapped_electrons": {"of_the_highest_filled_level": "Zn with 3 O has 15% (and gains 0.48 e), Zn with 3 O has 12% (and gains 0.35 e), In with 5 O has 6% (and gains 0.18 e)", "closest_of_those_metals": "Zn–Zn at 2.56 Å, against 3.10 in the perfect film"}}, "end_over_the_start_eV": {"r²SCAN": -0.23, "HSE06": -0.12, "DD-PBE0": -0.1, "HISS": 0.24, "HSE06, relaxed": -0.14}, "barrier_eV": {"r²SCAN": 0.94, "HSE06": 1.13, "DD-PBE0": 1.13, "HISS": 1.4, "HSE06, relaxed": 1.12}, "barrier's_range_across_methods": {"eV": 0.46, "percent_of_their_mean": 40}, "zero-point_change_eV": -0.07, "rates": {"100 °C": {"prefactor_THz": 39.0, "log10_of_the_rate_per_second": {"r²SCAN": 0.9, "HSE06": -1.6, "DD-PBE0": -1.7, "HISS": -5.3, "HSE06, relaxed": -1.6}, "range_in_decades": 6.2, "H's_rate_over_D's": 3.1}, "250 °C": {"prefactor_THz": 15.0, "log10_of_the_rate_per_second": {"r²SCAN": 4.1, "HSE06": 2.3, "DD-PBE0": 2.3, "HISS": -0.3, "HSE06, relaxed": 2.4}, "range_in_decades": 4.4, "H's_rate_over_D's": 2.0}, "400 °C": {"prefactor_THz": 11.0, "log10_of_the_rate_per_second": {"r²SCAN": 6.0, "HSE06": 4.6, "DD-PBE0": 4.6, "HISS": 2.6, "HSE06, relaxed": 4.6}, "range_in_decades": 3.4, "H's_rate_over_D's": 1.7}}, "notes": ["At the end, in r²SCAN, the highest filled level lies over the conduction edge or within 0.3 eV of it, so in a larger cell the band may take its electrons."]}, {"hop": "from H on metal to a hydroxyl", "saddles_on_the_way": 1, "H_moves_Å": [2.05], "film's_change": {"furthest_move": "Zn by 0.56 Å", "move_over_0.5_Å": "1 Zn", "bonds_broken": "2 Zn–O"}, "saddle": {"its_unstable_mode_moves_most": "H", "hydrogen": [{"nearest_O_Å": 1.463, "its_metals": "Zn at 1.63 Å (3 O), Zn at 1.75 Å (3 O)", "Bader_charge_e": -0.09}], "atoms_within_3.5_Å_of_the_moving_H_xyz": "H 0.00 0.00 0.00; O -1.22 -0.55 -0.60; Zn -0.21 1.61 -0.10; Zn 1.74 -0.13 0.17; O 1.37 -2.11 -0.47; In -0.33 -0.50 2.60; In -0.82 -2.60 -0.49; Zn -1.44 -0.40 -2.50; O 1.91 -0.95 2.00; O -2.20 0.20 1.93; O -0.48 -2.43 1.65; O 0.69 0.74 -2.93; O -1.10 2.42 -1.62; O -1.08 3.01 0.90; In -3.27 -0.63 0.22; O 3.21 0.90 -0.55", "imaginary_wavenumber_cm⁻¹": 973}, "end": {"hydrogen_is": "a hydroxyl", "hydrogen": [{"nearest_O_Å": 0.986, "next_O_Å": 2.62, "between_those_O_Å": 2.98, "nearest_O's_metals": "Zn at 1.93 Å (4 O), In at 2.14 Å (6 O), In at 2.32 Å (5 O)", "Bader_charge_e": 0.49}], "trapped_electrons": {"of_the_highest_filled_level": "Zn with 2 O has 19% (and gains 0.65 e), Zn with 3 O has 14% (and gains 0.40 e)", "closest_of_those_metals": "Zn–Zn at 2.48 Å, against 3.10 in the perfect film"}}, "end_over_the_start_eV": {"r²SCAN": 0.51, "HSE06": 0.45, "DD-PBE0": 0.45, "HISS": 0.61, "HSE06, relaxed": 0.45}, "barrier_eV": {"r²SCAN": 1.18, "HSE06": 1.23, "DD-PBE0": 1.24, "HISS": 1.41, "HSE06, relaxed": 1.23}, "barrier's_range_across_methods": {"eV": 0.22, "percent_of_their_mean": 18}, "zero-point_change_eV": -0.06, "rates": {"100 °C": {"prefactor_THz": 91.0, "log10_of_the_rate_per_second": {"r²SCAN": -2.0, "HSE06": -2.7, "DD-PBE0": -2.7, "HISS": -5.0, "HSE06, relaxed": -2.7}, "range_in_decades": 3.0, "H's_rate_over_D's": 2.4}, "250 °C": {"prefactor_THz": 50.0, "log10_of_the_rate_per_second": {"r²SCAN": 2.3, "HSE06": 1.8, "DD-PBE0": 1.8, "HISS": 0.1, "HSE06, relaxed": 1.8}, "range_in_decades": 2.2, "H's_rate_over_D's": 1.8}, "400 °C": {"prefactor_THz": 39.0, "log10_of_the_rate_per_second": {"r²SCAN": 4.7, "HSE06": 4.4, "DD-PBE0": 4.3, "HISS": 3.1, "HSE06, relaxed": 4.4}, "range_in_decades": 1.7, "H's_rate_over_D's": 1.6}}}, {"hop": "from H on metal to a hydroxyl", "saddles_on_the_way": 3, "H_moves_Å": [1.9], "film's_change": {"furthest_move": "Zn by 1.10 Å", "move_over_0.5_Å": "1 Zn, 4 O and 2 In", "bonds_broken": "3 In–O and 1 Zn–O", "bonds_made": "5 In–O and 1 Zn–O"}, "saddle": {"its_unstable_mode_moves_most": "H", "hydrogen": [{"nearest_O_Å": 1.557, "its_metals": "Zn at 1.71 Å (3 O)", "Bader_charge_e": -0.07}], "atoms_within_3.5_Å_of_the_moving_H_xyz": "H 0.00 0.00 0.00; O -1.04 1.13 0.24; Zn -0.09 -0.80 -1.51; Zn 1.69 -2.11 -0.45; O -1.36 0.41 -2.36; In 1.31 0.34 2.45; O -1.26 -2.40 -1.25; O 1.44 2.16 1.53; In -1.12 2.35 -1.53; In -2.63 0.39 1.53; O -0.93 0.79 2.84; O -2.32 -1.70 1.42; In -0.47 -2.46 2.03; In -0.70 2.75 1.63", "imaginary_wavenumber_cm⁻¹": 1230}, "end": {"hydrogen_is": "a hydroxyl", "hydrogen": [{"nearest_O_Å": 0.972, "next_O_Å": 2.65, "between_those_O_Å": 2.64, "nearest_O's_metals": "In at 2.20 Å (6 O), In at 2.25 Å (5 O), In at 2.26 Å (6 O)", "Bader_charge_e": 0.51}], "trapped_electrons": {"of_the_highest_filled_level": "Zn with 3 O has 10% (and gains 0.38 e), Zn with 3 O has 9% (and gains 0.32 e)", "closest_of_those_metals": "Zn–Zn at 2.48 Å, against 3.10 in the perfect film"}}, "end_over_the_start_eV": {"r²SCAN": 0.09, "HSE06": 0.26, "DD-PBE0": 0.3, "HISS": 0.7, "HSE06, relaxed": 0.23}, "barrier_eV": {"r²SCAN": 1.28, "HSE06": 1.5, "DD-PBE0": 1.51, "HISS": 1.83, "HSE06, relaxed": 1.52}, "barrier's_range_across_methods": {"eV": 0.55, "percent_of_their_mean": 36}, "zero-point_change_eV": -0.1, "rates": {"100 °C": {"prefactor_THz": 83.0, "log10_of_the_rate_per_second": {"r²SCAN": -3.4, "HSE06": -6.4, "DD-PBE0": -6.4, "HISS": -10.8, "HSE06, relaxed": -6.6}, "range_in_decades": 7.4, "H's_rate_over_D's": 4.1}, "250 °C": {"prefactor_THz": 24.0, "log10_of_the_rate_per_second": {"r²SCAN": 1.0, "HSE06": -1.1, "DD-PBE0": -1.1, "HISS": -4.2, "HSE06, relaxed": -1.3}, "range_in_decades": 5.3, "H's_rate_over_D's": 2.3}, "400 °C": {"prefactor_THz": 15.0, "log10_of_the_rate_per_second": {"r²SCAN": 3.6, "HSE06": 1.9, "DD-PBE0": 1.9, "HISS": -0.5, "HSE06, relaxed": 1.8}, "range_in_decades": 4.1, "H's_rate_over_D's": 1.9}}, "notes": ["At the end, in r²SCAN and HSE06, the highest filled level lies over the conduction edge or within 0.3 eV of it, so in a larger cell the band may take its electrons."]}]}], "note_on_the_runs": "A run of rough relaxations has up to four, with the time of all and the steps of the longest.", "run_times": ["rough r²SCAN relaxations of a search, in our DFT code, 9 runs (168 atoms): 384 to 833 s each on 4 vCPUs (AMD EPYC).", "rough r²SCAN bands, with their saddles and descents, in our DFT code, 22 runs (168 atoms): 111 to 1,320 s each on 8 vCPUs (AMD EPYC).", "r²SCAN saddle search and single point, in our DFT code, 4 runs (168 atoms): 189 to 234 s each on 8 vCPUs (AMD EPYC).", "single points in HSE06, DD-PBE0, HISS, with the search for lower states, in our DFT code, 6 runs (168 atoms): 42 to 116 s each on one H200.", "HSE06 saddle search and single point, in our DFT code, 3 runs (168 atoms): 28 to 46 s each on one H200.", "r²SCAN relaxation and single point, in our DFT code, 3 runs (168 atoms): 160 to 344 s each on 8 vCPUs (AMD EPYC).", "HSE06 relaxation and single point, in our DFT code, 3 runs (168 atoms): 22 to 23 s each on one H200.", "the whole cell's rough r²SCAN force constants, by finite differences, in our DFT code, 4 runs (168 atoms): 174 to 195 s each on one H200."]}